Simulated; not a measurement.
{"material": "P4/mmm NbIr(100) on C2/c Y₂SiO₅(11-1)", "family": "metals on semiconductors and insulators", "design": {"substrate": "Y2SiO5", "film": "NbIr", "fit": 1}, "method": "One abrupt interface between two stoichiometric slabs in vacuum, at 0 K, with the film strained to the substrate. Indices are on the axes of each space group's standard setting. Each crystal was relaxed beforehand in r²SCAN+rVV10 in VASP. The learned potential PET-MAD ranked its faces and endings, and with D3 chose the arrangement, and but for magnetic metals and some other magnets set the film's thinning and inner displacements and each slab's far face, which DFT holds as they are. r²SCAN+rVV10 in our DFT code (PAW, 480 eV, dipole correction) relaxed up to 6 Å on each side of the interface, and the same atoms of each slab alone, for up to three pairs of endings. The values are those of the pair with the highest work of separation less the cost of its two cuts, which is the potential's less what the bare slabs gain in DFT. Band edges are those of the unstrained bulk crystals in HSE06, plus any spin–orbit shift from r²SCAN in VASP, lined up by the atoms' potentials in each slab's middle, and followed to the interface along any field there.", "check_against_measurements": {"summary": "The barriers were compared with published measurements on 249 pairs, whatever face was measured and with a pair's two barriers related by its measured gap, and were 0.45 eV off for electrons and 0.53 for holes (root mean square), with the largest misses on wide gaps. Their differences between two substrates under one metal beat predicting none, though for electrons only narrowly without the gaps of over 5 eV, but those between two metals on one substrate didn't: they were 0.44 eV off against 0.38, though 70% of those measured at 0.2 eV or more had the right sign. The works were compared with those of 62 pairs, mostly from liquid drops on ceramics or glass and then raised by 28% (the median by which the solid metals' calculated surface energies exceed their liquids' measured surface tensions), and were 0.76 J/m² too high on average, most of all on nitrides, SiC and diamond, and their differences were worse than predicting none (1.04 against 0.54 J/m²). The dipole is unchecked. Where two metals' barriers were calculated to differ by 0.65 eV or more, the measured difference was typically a third of that, so a ranking of metals is the calculation's, and may not hold in real contacts. The 25 electron barriers that were calculated at 0.6 eV or less, with 1.5 eV or more for holes, were 0.5 eV too low on average. About a fifth of the library was added after this comparison: most of its magnets, ordered alloys and semimetals, every crystal of over 24 atoms, and those with Pr, Nd or a noble gas. Eleven electron barriers with those metals, seven of them Cr's, were then 0.77 eV off, or 0.43 without Cr on BN, which was 2.2 eV too low. Three more were stopped unfinished.", "properties": {"electron barrier": {"bar": "missed, with an error in a change of substrate of 0.63 eV, against a bar of 0.40 and 1.31 for predicting no change", "least_change_taken_as_resolved": "0.65 eV"}, "hole barrier": {"bar": "missed, with an error in a change of substrate of 0.80 eV, against a bar of 0.40 and 1.71 for predicting no change", "least_change_taken_as_resolved": "0.8 eV"}}, "failed": {"a barrier's change between two metals on one substrate": "an error of 0.44 eV, against a bar of 0.40 and 0.38 for predicting no change", "work of separation": "an error in a change of 1.04 J/m², against a bar of 0.45 and 0.54 for predicting no change"}}, "known_limit": "Against measurements of liquid metals on crystals with a gap, this method's works of separation did worse than predicting no change. They are those of ideal, clean faces, and can be many times the measured ones, above all on diamond, SiC and nitrides. Our DFT code often warns that a k-mesh, which is shifted off Γ, lacks the crystal's symmetry. For 107 bulk crystals with that warning, the HSE06 gaps were within 0.1 eV of VASP's. Its effect on the slabs is untested.", "warnings": ["Only those faces of Y₂SiO₅ that have small cells were tried, so it may have one of lower energy.", "Nothing tests how far the two crystals would react in time, or whether this interface could be grown. Other faces, endings or oxygen contents can give very different values."], "caution": "Some of these results are doubtful; see the notes after them.", "substrate": {"formula": "Y2SiO5", "space_group": "C2/c", "lattice_lengths_A": [14.412, 6.704, 10.377], "face": "(11-1)", "cells_in_the_ending": 1, "outer_planes_before_relaxing": "YO₂, YSiO₃ at 0.9 Å, Y₂O at 1.6 Å, O₂ at 2.1 Å (the cut goes through a plane of YO₃, and leaves it partly filled, with YO₂)", "on_the_relaxed_bare_face": "each element's outermost atom lies at a depth of 0.0 Å for O, 0.3 Å for Y and 1.0 Å for Si", "hse06_gap_eV": 6.56, "r2scan_rvv10_gap_without_spin_orbit_coupling_eV": 5.42, "spin_orbit_coupling_included": true, "bare_ionisation_energy_eV": 6.91, "bare_electron_affinity_eV": 0.35}, "film": {"formula": "NbIr", "space_group": "P4/mmm", "lattice_lengths_A": [2.853, 2.853, 3.857], "face": "(100)", "cells_in_the_ending": 1, "outer_planes_before_relaxing": "Nb, Ir at 1.4 Å, Nb at 2.9 Å", "on_the_relaxed_bare_face": "each element's outermost atom lies at a depth of 0.0 Å for Nb and 1.3 Å for Ir", "note": "The lattice lengths are the unstrained crystal's, and the bare levels the strained film's.", "bare_work_function_eV": 3.91}, "fit": "7 cells of NbIr(100) on 1 of Y₂SiO₅(11-1), with [012] along [1-10], in 75.9 Å² and 198 atoms; the film is strained by +3.2% and −4.5% in the plane and +0.1% along its normal", "values": {"electron_barrier_eV": 1.47, "hole_barrier_eV": 5.09, "work_of_separation_J_per_m2": 1.86, "shortest_distance_across_A": 1.99, "interface_dipole_eV": 2.09}, "standard_errors": {}, "definitions": {"electron_barrier_eV": "The substrate's conduction edge less the Fermi level.", "hole_barrier_eV": "The Fermi level less the substrate's valence edge.", "work_of_separation_J_per_m2": "The energy to part the interface into two relaxed slabs, with the film still strained.", "shortest_distance_across_A": "The shortest distance between an atom of the substrate and one of the film.", "interface_dipole_eV": "How far joining raises the film's levels against the substrate's, from where a common vacuum level puts them."}, "search": ["the learned potential PET-MAD, with D3's dispersion, relaxed 32 placings of 2 pairs of endings, and has a work of separation of 2.19 J/m² for this one", "Y₂SiO₅ ends, before relaxing and in one cell of its face, in YO₂, YSiO₃ at 0.9 Å, Y₂O at 1.6 Å, O₂ at 2.1 Å (the cut goes through a plane of YO₃, and leaves it partly filled, with YO₂)", "NbIr ends, before relaxing and in one cell of its face, in Nb, Ir at 1.4 Å, Nb at 2.9 Å", "NbIr's (100) is (110) on the fcc-like axes that are often used for it"], "other_endings": ["in the same DFT with NbIr ending in Ir, Nb at 1.4 Å, Ir at 2.9 Å, which ranks 0.17 J/m² behind: electron barrier 2.23 eV, hole barrier 4.33 eV, dipole +2.07 eV and work of separation 1.75 J/m², with a bare work function of 4.66 eV for NbIr and Ir–O nearest across (its joined cell's furthest atom, of O, moved 0.49 Å)"], "bonding": "shortest distance across 1.99 Å (Nb–O, the film's atom first); contacts within 1.17 times their covalent radii and 0.7 Å of both atoms' shortest: Nb–O 6.6 per nm² at 1.99–2.26 Å, Ir–Y 2.6 per nm² at 3.15–3.83 Å, Nb–Y 5.3 per nm² at 3.36–3.70 Å", "structure": {"cell_A": [[7.948, 0.0, 0.0], [-0.104, 9.545, 0.0], [0.0, 0.0, 50.4]], "symbols": "O O Y O O Y O Si O Y Y O O O Si O O Si O O O Y Y O Si O Y O O Y O O O O Y O O Y O Si O Y Y O O O Si O O Si O O O Y Y O Si O Y O O Y O O O O Y O O Y O Si O Y Y O O O Si O O Si O O O Y Y O Si O Y O O Y O O O O Y O O Y O Si O Y Y O O O Si O O Si O O O Y Y O Si O Y O O Y O O Ir Nb Ir Nb Ir Nb Ir Nb Ir Nb Ir Nb Ir Nb Ir Nb Ir Nb Ir Nb Ir Nb Ir Nb Ir Nb Ir Nb Ir Nb Ir Nb Ir Nb Ir Nb Ir Nb Ir Nb Ir Nb Ir Nb Ir Nb Ir Nb Ir Nb Ir Nb Ir Nb Ir Nb Ir Nb Ir Nb Ir Nb Ir Nb Ir Nb Ir Nb Ir Nb", "substrate_atoms": 128, "positions_from_the_learned_potential_A": [[3.55, 8.67, 7.06], [0.92, 3.66, 7.23], [4.08, 6.62, 7.38], [0.16, 1.09, 8.16], [2.62, 1.52, 7.84], [1.41, 8.83, 7.93], [5.45, 4.92, 7.86], [1.23, 2.33, 8.08], [2.19, 6.56, 8.27], [4.39, 0.55, 8.64], [0.46, 5.21, 8.7], [7.53, 7.51, 8.7], [4.87, 7.45, 9.21], [5.33, 2.5, 9.21], [5.3, 4.13, 9.26], [1.17, 2.96, 9.63], [2.55, 8.98, 9.76], [6.35, 7.93, 9.75], [6.09, 9.52, 9.97], [6.7, 4.43, 10.11], [4.0, 4.66, 10.1], [3.17, 6.75, 10.62], [7.22, 1.97, 10.52], [1.36, 5.56, 10.78], [2.29, 0.06, 11.24], [6.56, 7.28, 11.22], [2.39, 3.55, 11.36], [0.72, 0.31, 11.41], [3.17, 1.41, 11.41], [7.48, 5.4, 12.03], [2.82, 8.43, 12.17], [0.4, 3.33, 12.29], [6.28, 1.48, 12.53], [3.73, 5.92, 12.69], [7.01, 8.9, 12.77], [3.51, 3.38, 13.38], [5.94, 4.47, 13.38], [4.28, 1.24, 13.41], [0.18, 7.06, 13.49], [4.36, 4.74, 13.62], [5.17, 8.8, 13.98], [7.34, 2.8, 14.18], [3.34, 7.6, 14.23], [2.6, 0.2, 14.54], [7.85, 0.33, 14.7], [0.32, 4.82, 14.89], [0.21, 6.44, 15.0], [4.05, 5.29, 15.14], [5.45, 1.88, 15.25], [1.34, 0.72, 15.4], [1.23, 2.35, 15.5], [1.64, 6.84, 15.69], [6.89, 6.97, 15.85], [6.05, 9.11, 16.16], [2.15, 4.36, 16.22], [4.22, 7.9, 16.41], [5.13, 2.43, 16.77], [1.37, 0.11, 16.9], [5.22, 5.93, 16.98], [3.56, 2.69, 17.01], [5.99, 3.79, 17.01], [2.38, 7.8, 17.62], [5.77, 1.24, 17.7], [3.21, 5.69, 17.86], [1.16, 3.86, 18.12], [6.56, 8.31, 18.28], [2.0, 1.74, 18.36], [6.33, 5.76, 18.97], [0.82, 6.86, 18.97], [7.1, 3.62, 19.0], [3.01, 9.44, 19.08], [7.19, 7.12, 19.21], [0.16, 1.64, 19.57], [2.22, 5.19, 19.77], [6.28, 0.44, 19.82], [5.43, 2.58, 20.13], [2.73, 2.71, 20.29], [3.15, 7.2, 20.48], [3.04, 8.83, 20.59], [6.87, 7.67, 20.73], [0.33, 4.26, 20.85], [4.17, 3.11, 20.99], [4.06, 4.73, 21.09], [4.47, 9.22, 21.28], [1.77, 9.35, 21.44], [1.03, 1.95, 21.75], [4.98, 6.75, 21.81], [7.15, 0.74, 22.0], [0.01, 4.81, 22.36], [4.19, 2.49, 22.49], [0.1, 8.31, 22.58], [6.39, 5.07, 22.6], [0.87, 6.17, 22.6], [5.31, 0.65, 23.21], [0.65, 3.63, 23.29], [6.04, 8.07, 23.45], [4.0, 6.22, 23.76], [1.55, 1.11, 23.91], [4.86, 4.12, 23.93], [1.2, 8.11, 24.55], [3.65, 9.21, 24.56], [1.96, 5.99, 24.58], [5.92, 2.26, 24.71], [2.08, 9.45, 24.81], [3.01, 4.03, 25.17], [5.06, 7.53, 25.34], [1.18, 2.78, 25.38], [0.35, 4.93, 25.9], [5.6, 5.06, 25.96], [6.02, 0.02, 26.16], [6.01, 1.64, 26.21], [1.9, 0.37, 26.35], [3.07, 6.79, 26.43], [7.02, 5.47, 26.74], [6.87, 7.09, 26.73], [7.48, 1.98, 26.83], [4.82, 2.25, 27.14], [3.84, 4.29, 27.22], [7.77, 9.04, 27.41], [2.13, 2.99, 27.52], [2.74, 7.19, 27.98], [6.99, 4.76, 28.24], [3.22, 1.05, 28.15], [1.18, 7.45, 28.36], [3.73, 8.43, 28.41], [0.35, 2.88, 28.73], [3.28, 5.82, 28.7], [1.1, 0.78, 28.82], [6.89, 9.25, 43.34], [4.62, 8.57, 42.18], [6.89, 9.25, 40.6], [4.63, 8.57, 39.16], [6.89, 9.25, 37.74], [4.63, 8.57, 36.31], [6.85, 9.26, 34.86], [4.57, 8.48, 33.45], [6.8, 9.26, 31.99], [4.67, 8.46, 30.33], [0.15, 2.43, 43.34], [5.83, 1.75, 42.18], [0.15, 2.43, 40.6], [5.84, 1.75, 39.16], [0.15, 2.44, 37.74], [5.84, 1.75, 36.31], [0.1, 2.46, 34.86], [5.75, 1.76, 33.39], [-0.01, 2.55, 31.82], [5.61, 1.57, 30.67], [3.57, 1.07, 43.34], [1.31, 0.38, 42.18], [3.57, 1.07, 40.6], [1.31, 0.39, 39.16], [3.58, 1.07, 37.74], [1.31, 0.39, 36.31], [3.59, 1.03, 34.87], [1.26, 0.44, 33.54], [3.49, 0.75, 31.92], [1.13, 0.33, 30.74], [1.26, 5.16, 43.34], [6.94, 4.47, 42.18], [1.26, 5.16, 40.6], [6.94, 4.48, 39.16], [1.26, 5.16, 37.74], [6.94, 4.48, 36.31], [1.27, 5.18, 34.88], [7.08, 4.58, 33.49], [1.23, 5.13, 31.82], [6.95, 5.04, 30.38], [4.68, 3.79, 43.34], [2.41, 3.11, 42.18], [4.68, 3.8, 40.6], [2.42, 3.12, 39.16], [4.68, 3.8, 37.74], [2.42, 3.12, 36.31], [4.73, 3.79, 34.88], [2.42, 3.06, 33.49], [5.1, 3.96, 31.87], [2.85, 3.07, 31.01], [2.36, 7.88, 43.34], [0.1, 7.2, 42.18], [2.36, 7.89, 40.6], [0.1, 7.21, 39.16], [2.37, 7.89, 37.74], [0.1, 7.21, 36.31], [2.37, 7.88, 34.89], [0.17, 7.28, 33.41], [2.36, 7.78, 31.97], [0.23, 7.36, 30.36], [5.78, 6.52, 43.34], [3.52, 5.84, 42.18], [5.79, 6.52, 40.6], [3.52, 5.84, 39.16], [5.79, 6.53, 37.74], [3.52, 5.84, 36.31], [5.81, 6.53, 34.87], [3.53, 5.72, 33.49], [5.87, 6.67, 31.99], [3.63, 5.89, 30.68]], "relaxed_positions_A": [[3.55, 8.67, 7.06], [0.92, 3.66, 7.23], [4.08, 6.62, 7.38], [0.16, 1.09, 8.16], [2.62, 1.52, 7.84], [1.41, 8.83, 7.93], [5.45, 4.92, 7.86], [1.23, 2.33, 8.08], [2.19, 6.56, 8.27], [4.39, 0.55, 8.64], [0.46, 5.21, 8.7], [7.53, 7.51, 8.7], [4.87, 7.45, 9.21], [5.33, 2.5, 9.21], [5.3, 4.13, 9.26], [1.17, 2.96, 9.63], [2.55, 8.98, 9.76], [6.35, 7.93, 9.75], [6.09, 9.52, 9.97], [6.7, 4.43, 10.11], [4.0, 4.66, 10.1], [3.17, 6.75, 10.62], [7.22, 1.97, 10.52], [1.36, 5.56, 10.78], [2.29, 0.06, 11.24], [6.56, 7.28, 11.22], [2.39, 3.55, 11.36], [0.72, 0.31, 11.41], [3.17, 1.41, 11.41], [7.48, 5.4, 12.03], [2.82, 8.43, 12.17], [0.4, 3.33, 12.29], [6.28, 1.48, 12.53], [3.73, 5.92, 12.69], [7.01, 8.9, 12.77], [3.51, 3.38, 13.38], [5.94, 4.47, 13.38], [4.28, 1.24, 13.41], [0.18, 7.06, 13.49], [4.36, 4.74, 13.62], [5.17, 8.8, 13.98], [7.34, 2.8, 14.18], [3.34, 7.6, 14.23], [2.6, 0.2, 14.54], [7.85, 0.33, 14.7], [0.32, 4.82, 14.89], [0.21, 6.44, 15.0], [4.05, 5.29, 15.14], [5.45, 1.88, 15.25], [1.34, 0.72, 15.4], [1.23, 2.35, 15.5], [1.64, 6.84, 15.69], [6.89, 6.97, 15.85], [6.05, 9.11, 16.16], [2.15, 4.36, 16.22], [4.22, 7.9, 16.41], [5.13, 2.43, 16.77], [1.37, 0.11, 16.9], [5.22, 5.93, 16.98], [3.56, 2.69, 17.01], [5.99, 3.79, 17.01], [2.38, 7.8, 17.62], [5.77, 1.24, 17.7], [3.21, 5.69, 17.86], [1.16, 3.86, 18.12], [6.56, 8.31, 18.28], [2.0, 1.74, 18.36], [6.33, 5.76, 18.97], [0.82, 6.86, 18.97], [7.1, 3.62, 19.0], [3.01, 9.44, 19.08], [7.19, 7.12, 19.21], [0.16, 1.64, 19.57], [2.22, 5.19, 19.77], [6.28, 0.44, 19.82], [5.43, 2.58, 20.13], [2.73, 2.71, 20.29], [3.15, 7.2, 20.48], [3.04, 8.83, 20.59], [6.87, 7.67, 20.73], [0.33, 4.26, 20.85], [4.17, 3.11, 20.99], [4.06, 4.73, 21.09], [4.47, 9.22, 21.28], [1.77, 9.35, 21.44], [1.03, 1.95, 21.75], [4.98, 6.75, 21.81], [7.15, 0.74, 22.0], [0.01, 4.81, 22.36], [4.19, 2.49, 22.49], [0.1, 8.31, 22.58], [6.39, 5.07, 22.6], [0.87, 6.17, 22.6], [5.31, 0.65, 23.21], [0.65, 3.63, 23.29], [6.04, 8.07, 23.45], [3.99, 6.23, 23.73], [1.54, 1.12, 23.86], [4.85, 4.13, 23.97], [1.14, 8.15, 24.6], [3.63, 9.17, 24.46], [1.95, 6.0, 24.61], [5.97, 2.27, 24.65], [2.09, 9.47, 24.77], [3.0, 4.06, 25.15], [5.05, 7.53, 25.35], [1.18, 2.79, 25.4], [0.33, 4.94, 25.88], [5.58, 5.07, 25.96], [6.03, 0.02, 26.05], [6.0, 1.64, 26.16], [1.96, 0.45, 26.3], [3.05, 6.82, 26.42], [7.01, 5.47, 26.74], [6.86, 7.09, 26.7], [7.47, 1.97, 26.8], [4.77, 2.24, 27.0], [3.84, 4.27, 27.27], [7.89, 9.04, 27.2], [2.09, 3.02, 27.47], [2.73, 7.21, 27.99], [7.0, 4.79, 28.24], [3.23, 1.09, 28.21], [1.16, 7.46, 28.33], [3.69, 8.46, 28.41], [0.34, 2.87, 28.73], [3.29, 5.85, 28.71], [1.06, 0.71, 28.78], [6.84, 9.23, 43.38], [4.57, 8.55, 42.22], [6.84, 9.24, 40.64], [4.58, 8.56, 39.2], [6.84, 9.24, 37.78], [4.58, 8.56, 36.36], [6.78, 9.25, 34.91], [4.56, 8.49, 33.48], [6.84, 9.27, 31.97], [4.56, 8.54, 30.43], [0.1, 2.42, 43.38], [5.78, 1.74, 42.22], [0.1, 2.42, 40.64], [5.79, 1.74, 39.2], [0.1, 2.42, 37.78], [5.79, 1.74, 36.36], [0.07, 2.44, 34.92], [5.72, 1.77, 33.48], [-0.06, 2.55, 31.84], [5.52, 1.58, 30.81], [3.52, 1.05, 43.38], [1.26, 0.37, 42.22], [3.52, 1.06, 40.64], [1.26, 0.38, 39.2], [3.53, 1.06, 37.78], [1.26, 0.38, 36.36], [3.54, 1.01, 34.92], [1.2, 0.37, 33.63], [3.38, 0.79, 32.03], [1.11, 0.45, 30.75], [1.21, 5.14, 43.38], [6.89, 4.46, 42.22], [1.21, 5.15, 40.64], [6.89, 4.47, 39.2], [1.21, 5.15, 37.78], [6.89, 4.47, 36.36], [1.23, 5.15, 34.94], [7.01, 4.58, 33.54], [1.2, 5.12, 31.85], [6.94, 4.97, 30.46], [4.63, 3.78, 43.38], [2.36, 3.1, 42.22], [4.63, 3.78, 40.64], [2.37, 3.1, 39.2], [4.63, 3.79, 37.78], [2.37, 3.1, 36.36], [4.67, 3.79, 34.91], [2.35, 3.06, 33.54], [5.02, 3.98, 31.93], [2.77, 3.1, 31.05], [2.31, 7.87, 43.38], [0.05, 7.19, 42.22], [2.31, 7.87, 40.64], [0.05, 7.19, 39.2], [2.32, 7.88, 37.78], [0.05, 7.19, 36.36], [2.33, 7.86, 34.93], [0.08, 7.22, 33.51], [2.25, 7.77, 31.98], [0.23, 7.33, 30.39], [5.73, 6.51, 43.38], [3.47, 5.83, 42.22], [5.74, 6.51, 40.64], [3.47, 5.83, 39.2], [5.74, 6.51, 37.78], [3.47, 5.83, 36.36], [5.74, 6.52, 34.91], [3.49, 5.77, 33.53], [5.82, 6.71, 31.92], [3.55, 5.95, 30.73]], "largest_force_eV_per_A": 0.073}, "notes_on_the_results": {"warnings": ["Y₂SiO₅'s bare levels, and so the dipole, are those of its partly filled plane, and may be far from a real surface's. So may the line-up, where the crystals hardly bond."]}, "run_times": ["structure search with the learned potential PET-MAD and D3 (198 atoms): 444 s on 16 vCPUs (AMD EPYC).", "r²SCAN+rVV10 potentials and edges of a bulk crystal in our DFT code (32 atoms): 22 s on 16 vCPUs (Intel Xeon).", "HSE06 band edges of a bulk crystal in our DFT code (32 atoms): 7 s on 60 vCPUs (AMD EPYC).", "r²SCAN+rVV10 relaxation of a slab in our DFT code, 5 runs (70 to 198 atoms): 60 to 1,294 s each on 16 vCPUs (AMD EPYC, Intel Xeon).", "r²SCAN+rVV10 single point of a slab in our DFT code, 2 runs (198 atoms): 250 to 269 s each on 60 vCPUs (AMD EPYC, Intel Xeon).", "r²SCAN+rVV10 single point of a slab in our DFT code, 3 runs (70 to 128 atoms): 103 to 176 s each on 16 vCPUs (AMD EPYC, Intel Xeon)."]}